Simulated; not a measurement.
{"title": "H dissolved in MoSi₂, between its sites and at its vacancies", "series": ["H in silicides, at vacancies", "H in silicides, between the sites", "Light impurities in MoSi₂, at Mo vacancies", "Light impurities in MoSi₂, at Si vacancies", "Light impurities in MoSi₂, between the sites"], "method": "Plane-wave PAW DFT in VASP 6.6.1, in a neutral periodic cell of the ideal crystal, of fixed size, with no spin–orbit coupling. The supercells have no spin, though PBEsol tested the guest's main structures for a moment. The learned potentials PET-OMat-S 1.0 and PET-MAD-S 1.6 proposed structures and shaped the optimiser's steps, and give none of the values. r²SCAN relaxed them with quicker settings: a coarse 2×2×2 k-mesh, a smearing of 0.2 eV, a cutoff of 400 eV, and softer PAW datasets, some with fewer semicore shells. Those also gave the guest's force constants, by central differences with the host held still. Its final energies are single points at 500 eV, with the recommended or harder datasets, on a 4×4×4 mesh in the coarse mesh's density (Harris's energy), extrapolated from a smearing of 0.1 eV to none. For those each structure was given any symmetry that it had within 0.1 Å, and stretched to those datasets' lattice, which was relaxed at 800 eV. r²SCAN+rVV10, PBEsol and RPBE gave single points at those structures on the coarse mesh, stretched to each one's own lattice (for r²SCAN+rVV10 only to first order, by the pressure), and take r²SCAN's correction for the mesh and its force constants. Each relaxed its own gases and elements.", "search": "Each potential relaxed the guest from starts all over the crystal and within 2.8 Å of each vacancy, and shook the lowest forms. Forms with a neighbour of another element in the vacancy, and the guest at that neighbour's site, were also sought. r²SCAN screened the unlike low ones by single points, and relaxed the likeliest. A lower form can be missed, and the guest meets no other defect or guest. Twenty random cases were searched again, harder and from another seed but with the same potentials. They gave no lower interstitial, and one trap that was 0.04 eV lower. ", "definitions": "A solution energy is that of putting one guest atom in the crystal, in the lowest form found, and is positive where that costs energy. It's static unless it has the zero-point energies, of the guest and the gas alone. At a vacancy the guest may take the empty site or lie beside it, and the removed atom joins its own pure element (body-centred cubic Mo; diamond-cubic Si), so those energies are lower in a crystal that is poor in that element, and the sites are not for one equilibrium. A binding energy is that gained when an interstitial guest meets a vacancy that is already there. A solubility is the guests per host atom in equilibrium with 1 bar of each named gas, for an ideal gas and guests that don't meet. Above about −2 it only says how far the guest's activity must fall for the solution to be dilute, and any compound that the guest forms with the host would cap it. Values at a temperature count the guest's own harmonic vibrations and its equivalent places, but not the host's vibrations, expansion, melting or changes of phase, which can be worth a decade or two. A relaxation volume is the defect's swelling of the crystal at a fixed shape: the rise in the cell's pressure times its volume, over the bulk modulus for an even scaling of the perfect crystal. A free crystal's can differ much where the crystal is anisotropic or its atoms shift under pressure, and a small one even in sign. The strain energy is roughly what the even swelling would release, and hasn't been taken off.", "known_errors": "We found no sound measurement for this sort of guest and host, so these values are unchecked. In tests, a still finer mesh moved solution and binding energies by up to 0.07 eV (6%) in eight cases, harder datasets at 600 eV by up to 0.04 eV (1%) in six, and a self-consistent density moved five solution energies by up to 0.03 eV (1%). Seventeen metals' vacancies were within 3% of a second program's. The fine mesh's own correction can be 0.6 eV (20 to 60%), so the other methods, which borrow it, aren't wholly independent. The cell's size wasn't tested. Relaxation volumes come from the coarse mesh, and were up to 12% off for five interstitials, and probably about 20% for copper's vacancy, though one doubtful test gave 50%.", "doubts": ["Some of these results are doubtful; see the notes after them."], "host": {"name": "MoSi₂", "structure": "tetragonal MoSi₂ type", "space_group": "I4/mmm (139)", "r²SCAN lattice constants, Å": [3.204, 3.204, 7.823], "r²SCAN bulk modulus, under a uniform stretch with no relaxation, GPa": 222, "supercell": "192 sites, about 15 Å or more from their images", "formation energy, eV per atom": {"r²SCAN": -0.46, "r²SCAN+rVV10": -0.49, "PBEsol": -0.6, "RPBE": -0.47}, "r²SCAN mean Bader charges, e": {"Mo": 0.13, "Si": -0.07}}, "forms": {"as an interstitial": {"solution energy, eV": {"from H₂ gas": {"static": {"r²SCAN": 1.23, "r²SCAN+rVV10": 1.2, "PBEsol": 0.98, "RPBE": 1.29}, "with zero-point energies": {"r²SCAN": 1.31, "r²SCAN+rVV10": 1.28, "PBEsol": 1.07, "RPBE": 1.37}}}, "agreement": "r²SCAN, r²SCAN+rVV10, PBEsol and RPBE put the static solution energy from H₂ gas from 0.98 to 1.29 eV, a spread of 25% of r²SCAN's value.", "log₁₀ of the solubility in this form": {"under H₂": {"100 °C": {"r²SCAN": -20.4, "r²SCAN+rVV10": -20.0, "PBEsol": -17.1, "RPBE": -21.2}, "400 °C": {"r²SCAN": -12.9, "r²SCAN+rVV10": -12.6, "PBEsol": -11.0, "RPBE": -13.3}, "800 °C": {"r²SCAN": -9.3, "r²SCAN+rVV10": -9.2, "PBEsol": -8.2, "RPBE": -9.6}}}, "r²SCAN's lowest form": {"form": "The guest lies 1.65 Å from the nearest site, which is one of Si.", "guest's nearest atoms' distances, Å": {"Si": [1.8, 1.8], "Mo": [1.84, 1.84]}, "guest's Bader charge, e": -0.61, "guest's Bader volume, Å³": 3.8, "quanta of the guest's vibrations, meV": [124, 143, 163], "relaxation volume, Å³": 2.8, "strain energy of the fixed cell, eV": 0.0, "atoms around the guest (x y z from it, Å)": "Si 0.00 1.75 -0.42; Si 0.00 -1.75 -0.42; Mo -1.60 0.00 0.91; Mo 1.60 0.00 0.91; Si 1.63 0.00 -1.74; Si -1.63 0.00 -1.74; Si 0.00 -1.62 2.21; Si 0.00 1.62 2.21; Mo 0.00 -1.60 -3.00; Mo 0.00 1.60 -3.00"}}, "at the Mo vacancy": {"lone vacancy's formation energy, eV": {"r²SCAN": 4.01, "r²SCAN+rVV10": 4.09, "PBEsol": 3.86, "RPBE": 3.62}, "solution energy, with the making of the vacancy, eV": {"from H₂ gas": {"static": {"r²SCAN": 4.57, "r²SCAN+rVV10": 4.62, "PBEsol": 4.31, "RPBE": 4.32}, "with zero-point energies": {"r²SCAN": 4.61, "r²SCAN+rVV10": 4.67, "PBEsol": 4.36, "RPBE": 4.37}}}, "binding energy, eV": {"static": {"r²SCAN": 0.67, "r²SCAN+rVV10": 0.66, "PBEsol": 0.54, "RPBE": 0.59}, "with zero-point energies": {"r²SCAN": 0.71, "r²SCAN+rVV10": 0.7, "PBEsol": 0.57, "RPBE": 0.63}}, "agreement": "r²SCAN, r²SCAN+rVV10, PBEsol and RPBE put the static binding energy from 0.54 to 0.67 eV, a spread of 19% of r²SCAN's value.", "log₁₀ of the vacancies per host atom that would trap half of the guests": {"100 °C": {"r²SCAN": -9.8, "r²SCAN+rVV10": -9.8, "PBEsol": -8.0, "RPBE": -8.7}, "400 °C": {"r²SCAN": -5.7, "r²SCAN+rVV10": -5.7, "PBEsol": -4.7, "RPBE": -5.1}, "800 °C": {"r²SCAN": -3.8, "r²SCAN+rVV10": -3.8, "PBEsol": -3.2, "RPBE": -3.5}}, "in r²SCAN": {"form": "The guest lies 1.25 Å from the nearest site, which is one of Mo. Site with no atom of its own within 0.7 Å: Mo (1.3 Å from the guest).", "guest's nearest atoms' distances, Å": {"Si": [1.53]}, "guest's Bader charge, e": -0.64, "guest's Bader volume, Å³": 6.1, "quanta of the guest's vibrations, meV": [62, 62, 233], "relaxation volume, Å³": 0.0, "strain energy of the fixed cell, eV": 0.0, "atoms around the guest (x y z from it, Å)": "Si 0.00 0.00 -1.53; Si -1.65 -1.65 -0.01; Si 1.65 1.65 -0.01; Si -1.65 1.65 -0.01; Si 1.65 -1.65 -0.01; Si -1.55 1.55 2.50; Si 1.55 -1.55 2.50; Si -1.55 -1.55 2.50; Si 1.55 1.55 2.50; Mo -3.20 0.00 1.25; Mo 0.00 3.20 1.25; Mo 3.20 0.00 1.25; Mo 0.00 -3.20 1.25; Si 3.20 0.00 -1.36; Si 0.00 -3.20 -1.36; Si -3.20 0.00 -1.36; Si 0.00 3.20 -1.36; Mo 1.60 -1.60 -2.65; Mo -1.60 -1.60 -2.65; Mo 1.60 1.60 -2.65; Mo -1.60 1.60 -2.65"}}, "at the Si vacancy": {"lone vacancy's formation energy, eV": {"r²SCAN": 2.37, "r²SCAN+rVV10": 2.5, "PBEsol": 2.59, "RPBE": 2.14}, "solution energy, with the making of the vacancy, eV": {"from H₂ gas": {"static": {"r²SCAN": 1.97, "r²SCAN+rVV10": 2.05, "PBEsol": 2.07, "RPBE": 1.97}, "with zero-point energies": {"r²SCAN": 1.98, "r²SCAN+rVV10": 2.06, "PBEsol": 2.09, "RPBE": 1.99}}}, "binding energy, eV": {"static": {"r²SCAN": 1.63, "r²SCAN+rVV10": 1.65, "PBEsol": 1.5, "RPBE": 1.46}, "with zero-point energies": {"r²SCAN": 1.7, "r²SCAN+rVV10": 1.72, "PBEsol": 1.57, "RPBE": 1.53}}, "agreement": "r²SCAN, r²SCAN+rVV10, PBEsol and RPBE put the static binding energy from 1.46 to 1.65 eV, a spread of 12% of r²SCAN's value.", "log₁₀ of the vacancies per host atom that would trap half of the guests": {"100 °C": {"r²SCAN": -23.1, "r²SCAN+rVV10": -23.4, "PBEsol": -21.4, "RPBE": -20.8}, "400 °C": {"r²SCAN": -13.1, "r²SCAN+rVV10": -13.2, "PBEsol": -12.1, "RPBE": -11.8}, "800 °C": {"r²SCAN": -8.5, "r²SCAN+rVV10": -8.6, "PBEsol": -7.9, "RPBE": -7.7}}, "in r²SCAN": {"form": "The guest lies 0.89 Å from the nearest site, which is one of Si. Site with no atom of its own within 0.7 Å: Si (0.9 Å from the guest).", "guest's nearest atoms' distances, Å": {"Mo": [1.76], "Si": [2.26, 2.26, 2.26, 2.26]}, "guest's Bader charge, e": -0.28, "guest's Bader volume, Å³": 4.9, "quanta of the guest's vibrations, meV": [40, 40, 213], "relaxation volume, Å³": -1.6, "strain energy of the fixed cell, eV": 0.0, "atoms around the guest (x y z from it, Å)": "Mo 0.00 0.00 1.76; Si -1.57 1.57 0.41; Si 1.57 -1.57 0.41; Si -1.57 -1.57 0.41; Si 1.57 1.57 0.41; Mo 1.65 -1.65 -2.21; Mo -1.65 -1.65 -2.21; Mo 1.65 1.65 -2.21; Mo -1.65 1.65 -2.21; Si -3.13 0.00 -0.90; Si 0.00 3.13 -0.90; Si 3.13 0.00 -0.90; Si 0.00 -3.13 -0.90; Si 0.00 0.00 -3.33"}}}, "notes_on_the_results": {"doubts": ["Vacancies' energies converge slowly with the cell's size in MoSi₂ and WSi₂. "]}, "run_times": ["a perfect crystal, relaxed in r²SCAN in VASP, 4 runs (1 to 3 atoms): 74 to 603 s each on 32 vCPUs (AMD EPYC, Intel Xeon).", "a perfect crystal, relaxed in PBEsol in VASP, 3 runs (1 to 3 atoms): 35 to 330 s each on 32 vCPUs (AMD EPYC).", "a perfect crystal, relaxed in RPBE in VASP, 3 runs (1 to 3 atoms): 33 to 336 s each on 32 vCPUs (AMD EPYC, Intel Xeon).", "a perfect crystal, relaxed in r²SCAN+rVV10 in VASP, 3 runs (1 to 3 atoms): 50 to 656 s each on 32 vCPUs (AMD EPYC).", "a reference gas, relaxed in r²SCAN in VASP, with its vibrations (2 atoms): 197 s on 16 vCPUs (AMD EPYC).", "a reference gas, relaxed in PBEsol in VASP, with its vibrations (2 atoms): 195 s on 16 vCPUs (AMD EPYC).", "a reference gas, relaxed in RPBE in VASP, with its vibrations (2 atoms): 90 s on 16 vCPUs (AMD EPYC).", "a reference gas, relaxed in r²SCAN+rVV10 in VASP, with its vibrations (2 atoms): 550 s on 16 vCPUs (AMD EPYC).", "single points in r²SCAN and r²SCAN+rVV10 in VASP, with Bader charges by critic2, and r²SCAN's levels on the fine mesh, 9 runs (191 to 193 atoms): 5,905 to 14,817 s each on 32 vCPUs (AMD EPYC, Intel Xeon).", "a PBEsol single point in VASP, on the coarse mesh, 9 runs (191 to 193 atoms): 1,426 to 2,194 s each on 16 vCPUs (AMD EPYC, Intel Xeon).", "a RPBE single point in VASP, on the coarse mesh, 9 runs (191 to 193 atoms): 1,686 to 3,548 s each on 16 vCPUs (AMD EPYC, Intel Xeon).", "a search for forms and paths with the learned potential PET-OMat-S 1.0, which only proposes structures (193 atoms): 775 s on 8 vCPUs (AMD EPYC).", "a search for forms and paths with the learned potential PET-MAD-S 1.6, which only proposes structures (193 atoms): 1,080 s on 8 vCPUs (Intel Xeon).", "the choice of the next runs, with any further paths from the learned potential PET-OMat-S 1.0, 10 runs: 2 to 145 s each on 4 vCPUs (AMD EPYC, Intel Xeon).", "a r²SCAN single point in VASP, to screen a proposed structure, 22 runs (191 to 193 atoms): 1,039 to 2,546 s each on 16 vCPUs (AMD EPYC, Intel Xeon).", "a r²SCAN relaxation in VASP, with the guest's force constants, 5 runs (192 to 193 atoms): 2,987 to 13,053 s each on 32 vCPUs (AMD EPYC, Intel Xeon).", "a r²SCAN search for a saddle in VASP, with the guest's force constants and a descent to its ends, 6 runs (193 atoms): 2,534 to 16,491 s each on 32 vCPUs (AMD EPYC).", "a r²SCAN search for a saddle in VASP, from an elastic band, with the guest's force constants and a descent to its ends (193 atoms): 22,598 s on 32 vCPUs (AMD EPYC).", "PBEsol single points in VASP, with and without spin, 4 runs (192 to 193 atoms): 3,744 to 4,474 s each on 16 vCPUs (AMD EPYC, Intel Xeon).", "a search for single sites' forms with the learned potential PET-MAD-S 1.6, which only proposes structures, 2 runs (191 atoms): 573 to 1,244 s each on 4 vCPUs (AMD EPYC).", "a search for single sites' forms with the learned potential PET-OMat-S 1.0, which only proposes structures, 2 runs (191 atoms): 472 to 857 s each on 4 vCPUs (AMD EPYC).", "a r²SCAN relaxation in VASP, 2 runs (191 atoms): 2,771 to 3,642 s each on 32 vCPUs (Intel Xeon).", "a search for the guest's forms at a vacancy with the learned potential PET-OMat-S 1.0, which only proposes structures, 4 runs (192 atoms): 190 to 238 s each on 8 vCPUs (AMD EPYC, Intel Xeon).", "a search for the guest's forms at a vacancy with the learned potential PET-MAD-S 1.6, which only proposes structures, 2 runs (192 atoms): 263 to 340 s each on 8 vCPUs (AMD EPYC, Intel Xeon)."]}